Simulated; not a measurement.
{"material": "P4/mmm PdHg(101) on P6₃/mmc AgAlO₂(11-20)", "family": "metals on semiconductors and insulators", "design": {"substrate": "AgAlO2", "film": "PdHg", "fit": 1}, "method": "One abrupt interface between two stoichiometric slabs in vacuum, at 0 K, with the film strained to the substrate. Indices are on the axes of each space group's standard setting. Each crystal was relaxed beforehand in r²SCAN+rVV10 in VASP. The learned potential PET-MAD ranked its faces and endings, and with D3 chose the arrangement, and but for magnetic metals and some other magnets set the film's thinning and inner displacements and each slab's far face, which DFT holds as they are. r²SCAN+rVV10 in our DFT code (PAW, 480 eV, dipole correction) relaxed up to 6 Å on each side of the interface, and the same atoms of each slab alone, for up to three pairs of endings. The values are those of the pair with the highest work of separation less the cost of its two cuts, which is the potential's less what the bare slabs gain in DFT. Band edges are those of the unstrained bulk crystals in HSE06, plus any spin–orbit shift from r²SCAN in VASP, lined up by the atoms' potentials in each slab's middle, and followed to the interface along any field there.", "check_against_measurements": {"summary": "The barriers were compared with published measurements on 249 pairs, whatever face was measured and with a pair's two barriers related by its measured gap, and were 0.45 eV off for electrons and 0.53 for holes (root mean square), with the largest misses on wide gaps. Their differences between two substrates under one metal beat predicting none, though for electrons only narrowly without the gaps of over 5 eV, but those between two metals on one substrate didn't: they were 0.44 eV off against 0.38, though 70% of those measured at 0.2 eV or more had the right sign. The works were compared with those of 62 pairs, mostly from liquid drops on ceramics or glass and then raised by 28% (the median by which the solid metals' calculated surface energies exceed their liquids' measured surface tensions), and were 0.76 J/m² too high on average, most of all on nitrides, SiC and diamond, and their differences were worse than predicting none (1.04 against 0.54 J/m²). The dipole is unchecked. Where two metals' barriers were calculated to differ by 0.65 eV or more, the measured difference was typically a third of that, so a ranking of metals is the calculation's, and may not hold in real contacts. The 25 electron barriers that were calculated at 0.6 eV or less, with 1.5 eV or more for holes, were 0.5 eV too low on average. About a fifth of the library was added after this comparison: most of its magnets, ordered alloys and semimetals, every crystal of over 24 atoms, and those with Pr, Nd or a noble gas. Eleven electron barriers with those metals, seven of them Cr's, were then 0.77 eV off, or 0.43 without Cr on BN, which was 2.2 eV too low. Three more were stopped unfinished.", "properties": {"electron barrier": {"bar": "missed, with an error in a change of substrate of 0.63 eV, against a bar of 0.40 and 1.31 for predicting no change", "least_change_taken_as_resolved": "0.65 eV"}, "hole barrier": {"bar": "missed, with an error in a change of substrate of 0.80 eV, against a bar of 0.40 and 1.71 for predicting no change", "least_change_taken_as_resolved": "0.8 eV"}}, "failed": {"a barrier's change between two metals on one substrate": "an error of 0.44 eV, against a bar of 0.40 and 0.38 for predicting no change", "work of separation": "an error in a change of 1.04 J/m², against a bar of 0.45 and 0.54 for predicting no change"}}, "known_limit": "Against measurements of liquid metals on crystals with a gap, this method's works of separation did worse than predicting no change. They are those of ideal, clean faces, and can be many times the measured ones, above all on diamond, SiC and nitrides.", "warnings": ["Nothing tests how far the two crystals would react in time, or whether this interface could be grown. Other faces, endings or oxygen contents can give very different values."], "substrate": {"formula": "AgAlO2", "space_group": "P6_3/mmc", "lattice_lengths_A": [2.869, 2.869, 12.224], "face": "(11-20)", "cells_in_the_ending": 1, "outer_planes_before_relaxing": "Ag₂Al₂O₄, Ag₂Al₂O₄ at 1.4 Å, Ag₂Al₂O₄ at 2.9 Å", "on_the_relaxed_bare_face": "each element's outermost atom lies at a depth of 0.0 Å for Ag, 0.1 Å for O and 0.4 Å for Al", "hse06_gap_eV": 2.88, "r2scan_rvv10_gap_without_spin_orbit_coupling_eV": 1.92, "spin_orbit_coupling_included": true, "bare_ionisation_energy_eV": 6.08, "bare_electron_affinity_eV": 3.2}, "film": {"formula": "PdHg", "space_group": "P4/mmm", "lattice_lengths_A": [3.03, 3.03, 3.791], "face": "(101)", "cells_in_the_ending": 1, "outer_planes_before_relaxing": "PdHg, PdHg at 2.4 Å", "on_the_relaxed_bare_face": "each element's outermost atom lies at a depth of 0.0 Å for Hg and 0.3 Å for Pd", "note": "The lattice lengths are the unstrained crystal's, and the bare levels the strained film's.", "bare_work_function_eV": 4.68}, "fit": "4 cells of PdHg(101) on 1 of AgAlO₂(11-20), with [10-1] along [1-100], in 60.7 Å² and 144 atoms; the film is strained by +2.4% and +0.9% in the plane and −1.3% along its normal", "values": {"electron_barrier_eV": 1.33, "hole_barrier_eV": 1.55, "work_of_separation_J_per_m2": 1.01, "shortest_distance_across_A": 2.62, "interface_dipole_eV": 0.15}, "standard_errors": {}, "definitions": {"electron_barrier_eV": "The substrate's conduction edge less the Fermi level.", "hole_barrier_eV": "The Fermi level less the substrate's valence edge.", "work_of_separation_J_per_m2": "The energy to part the interface into two relaxed slabs, with the film still strained.", "shortest_distance_across_A": "The shortest distance between an atom of the substrate and one of the film.", "interface_dipole_eV": "How far joining raises the film's levels against the substrate's, from where a common vacuum level puts them."}, "search": ["the learned potential PET-MAD, with D3's dispersion, relaxed 32 placings, and has a work of separation of 1.06 J/m² for this one", "AgAlO₂ ends, before relaxing and in one cell of its face, in Ag₂Al₂O₄, Ag₂Al₂O₄ at 1.4 Å, Ag₂Al₂O₄ at 2.9 Å", "PdHg ends, before relaxing and in one cell of its face, in PdHg, PdHg at 2.4 Å", "PdHg's (101) is (111) on the fcc-like axes that are often used for it"], "other_endings": [], "bonding": "shortest distance across 2.62 Å (Hg–O, the film's atom first); contacts within 1.17 times their covalent radii and 0.7 Å of both atoms' shortest: Pd–Al 3.3 per nm² at 2.65 Å, Pd–Ag 3.3 per nm² at 2.83–2.89 Å, Hg–Ag 6.6 per nm² at 2.91–2.95 Å", "structure": {"cell_A": [[4.97, 0.0, 0.0], [0.0, 12.224, 0.0], [0.0, 0.0, 43.2]], "symbols": "Ag Ag Al Al O O O O Ag Ag Al Al O O O O Ag Ag Al Al O O O O Ag Ag Al Al O O O O Ag Ag Al Al O O O O Ag Ag Al Al O O O O Ag Ag Al Al O O O O Ag Ag Al Al O O O O Ag Ag Al Al O O O O Ag Ag Al Al O O O O Ag Ag Al Al O O O O Ag Ag Al Al O O O O Ag Ag Al Al O O O O Pd Hg Pd Hg Pd Hg Pd Hg Pd Hg Pd Hg Pd Hg Pd Hg Pd Hg Pd Hg Pd Hg Pd Hg Pd Hg Pd Hg Pd Hg Pd Hg Pd Hg Pd Hg Pd Hg Pd Hg", "substrate_atoms": 104, "positions_from_the_learned_potential_A": [[3.48, 3.05, 7.03], [1.5, 9.16, 7.03], [0.0, 12.22, 7.39], [0.0, 6.11, 7.39], [3.51, 0.93, 7.09], [1.46, 11.28, 7.1], [1.46, 7.04, 7.09], [3.51, 5.17, 7.09], [0.9, 3.06, 8.52], [4.07, 9.17, 8.52], [2.48, 12.22, 8.45], [2.49, 6.11, 8.45], [0.89, 0.98, 8.61], [4.08, 11.24, 8.61], [4.08, 7.09, 8.61], [0.89, 5.13, 8.61], [3.35, 3.06, 9.97], [1.62, 9.17, 9.97], [4.97, 12.22, 10.07], [4.97, 6.11, 10.07], [3.33, 0.95, 9.99], [1.64, 11.28, 9.99], [1.64, 7.06, 9.99], [3.33, 5.16, 9.99], [0.84, 3.06, 11.43], [4.13, 9.17, 11.43], [2.48, 0.0, 11.42], [2.48, 6.11, 11.42], [0.83, 0.96, 11.46], [4.14, 11.27, 11.46], [4.14, 7.07, 11.46], [0.83, 5.16, 11.46], [3.31, 3.06, 12.88], [1.66, 9.17, 12.88], [0.0, 0.0, 12.88], [0.0, 6.11, 12.88], [3.31, 0.95, 12.88], [1.66, 11.27, 12.88], [1.66, 7.07, 12.88], [3.31, 5.16, 12.88], [0.83, 3.06, 14.31], [4.14, 9.17, 14.31], [2.48, 0.0, 14.31], [2.48, 6.11, 14.31], [0.83, 0.95, 14.31], [4.14, 11.27, 14.31], [4.14, 7.07, 14.31], [0.83, 5.16, 14.31], [3.31, 3.06, 15.75], [1.66, 9.17, 15.75], [0.0, 0.0, 15.75], [0.0, 6.11, 15.75], [3.31, 0.95, 15.75], [1.66, 11.27, 15.75], [1.66, 7.07, 15.75], [3.31, 5.16, 15.75], [0.83, 3.06, 17.18], [4.14, 9.17, 17.18], [2.48, 0.0, 17.18], [2.48, 6.11, 17.18], [0.83, 0.95, 17.18], [4.14, 11.27, 17.18], [4.14, 7.07, 17.18], [0.83, 5.16, 17.18], [3.31, 3.06, 18.61], [1.66, 9.17, 18.61], [0.0, 0.0, 18.61], [0.0, 6.11, 18.61], [3.31, 0.95, 18.61], [1.66, 11.27, 18.61], [1.66, 7.07, 18.61], [3.31, 5.16, 18.61], [0.84, 3.06, 20.06], [4.13, 9.17, 20.06], [2.48, 0.0, 20.05], [2.48, 6.11, 20.05], [0.83, 0.95, 20.05], [4.14, 11.27, 20.04], [4.14, 7.07, 20.04], [0.83, 5.16, 20.04], [3.34, 3.06, 21.5], [1.63, 9.17, 21.51], [4.97, 12.22, 21.44], [4.97, 6.11, 21.44], [3.32, 0.94, 21.49], [1.65, 11.28, 21.49], [1.65, 7.06, 21.49], [3.32, 5.16, 21.48], [0.89, 3.05, 22.99], [4.08, 9.17, 22.99], [2.48, 12.22, 22.96], [2.48, 6.11, 22.96], [0.87, 0.97, 22.91], [4.1, 11.25, 22.9], [4.1, 7.08, 22.91], [0.86, 5.13, 22.9], [3.44, 3.05, 24.39], [1.52, 9.16, 24.4], [0.0, 12.22, 24.2], [4.97, 6.11, 24.2], [3.44, 0.95, 24.31], [1.53, 11.26, 24.31], [1.53, 7.06, 24.31], [3.44, 5.15, 24.3], [1.85, 9.16, 35.92], [4.3, 10.68, 36.17], [3.86, 9.16, 33.7], [1.34, 10.69, 33.68], [0.83, 9.16, 31.39], [3.32, 10.69, 31.39], [2.82, 9.16, 29.06], [0.38, 10.68, 29.08], [4.91, 9.17, 26.8], [2.54, 10.72, 26.67], [1.85, 12.21, 35.92], [4.3, 1.52, 36.17], [3.86, 12.22, 33.7], [1.34, 1.52, 33.68], [0.83, 12.22, 31.39], [3.32, 1.52, 31.39], [2.81, 12.22, 29.08], [0.34, 1.53, 29.1], [4.91, 0.01, 26.83], [2.4, 1.5, 26.67], [1.85, 3.05, 35.92], [4.3, 4.57, 36.17], [3.86, 3.05, 33.7], [1.34, 4.57, 33.68], [0.83, 3.05, 31.39], [3.32, 4.58, 31.39], [2.81, 3.05, 29.06], [0.34, 4.57, 29.1], [4.93, 3.05, 26.82], [2.41, 4.59, 26.67], [1.85, 6.1, 35.92], [4.3, 7.63, 36.17], [3.86, 6.1, 33.7], [1.34, 7.63, 33.68], [0.83, 6.1, 31.39], [3.32, 7.63, 31.39], [2.81, 6.1, 29.08], [0.38, 7.64, 29.08], [4.92, 6.08, 26.83], [2.55, 7.59, 26.67]], "relaxed_positions_A": [[3.48, 3.05, 7.03], [1.5, 9.16, 7.03], [0.0, 12.22, 7.39], [0.0, 6.11, 7.39], [3.51, 0.93, 7.09], [1.46, 11.28, 7.1], [1.46, 7.04, 7.09], [3.51, 5.17, 7.09], [0.9, 3.06, 8.52], [4.07, 9.17, 8.52], [2.48, 12.22, 8.45], [2.49, 6.11, 8.45], [0.89, 0.98, 8.61], [4.08, 11.24, 8.61], [4.08, 7.09, 8.61], [0.89, 5.13, 8.61], [3.35, 3.06, 9.97], [1.62, 9.17, 9.97], [4.97, 12.22, 10.07], [4.97, 6.11, 10.07], [3.33, 0.95, 9.99], [1.64, 11.28, 9.99], [1.64, 7.06, 9.99], [3.33, 5.16, 9.99], [0.84, 3.06, 11.43], [4.13, 9.17, 11.43], [2.48, 0.0, 11.42], [2.48, 6.11, 11.42], [0.83, 0.96, 11.46], [4.14, 11.27, 11.46], [4.14, 7.07, 11.46], [0.83, 5.16, 11.46], [3.31, 3.06, 12.88], [1.66, 9.17, 12.88], [0.0, 0.0, 12.88], [0.0, 6.11, 12.88], [3.31, 0.95, 12.88], [1.66, 11.27, 12.88], [1.66, 7.07, 12.88], [3.31, 5.16, 12.88], [0.83, 3.06, 14.31], [4.14, 9.17, 14.31], [2.48, 0.0, 14.31], [2.48, 6.11, 14.31], [0.83, 0.95, 14.31], [4.14, 11.27, 14.31], [4.14, 7.07, 14.31], [0.83, 5.16, 14.31], [3.31, 3.06, 15.75], [1.66, 9.17, 15.75], [0.0, 0.0, 15.75], [0.0, 6.11, 15.75], [3.31, 0.95, 15.75], [1.66, 11.27, 15.75], [1.66, 7.07, 15.75], [3.31, 5.16, 15.75], [0.83, 3.06, 17.18], [4.14, 9.17, 17.18], [2.48, 0.0, 17.18], [2.48, 6.11, 17.18], [0.83, 0.95, 17.18], [4.14, 11.27, 17.18], [4.14, 7.07, 17.18], [0.83, 5.16, 17.18], [3.31, 3.06, 18.61], [1.66, 9.17, 18.61], [0.0, 0.0, 18.61], [0.0, 6.11, 18.61], [3.31, 0.95, 18.61], [1.66, 11.27, 18.61], [1.66, 7.07, 18.61], [3.31, 5.16, 18.61], [0.84, 3.06, 20.07], [4.13, 9.17, 20.07], [2.49, -0.0, 20.06], [2.49, 6.11, 20.06], [0.83, 0.96, 20.04], [4.14, 11.27, 20.04], [4.14, 7.07, 20.04], [0.83, 5.15, 20.04], [3.34, 3.05, 21.51], [1.63, 9.17, 21.52], [4.97, 12.22, 21.45], [4.97, 6.11, 21.45], [3.32, 0.95, 21.48], [1.65, 11.27, 21.48], [1.65, 7.06, 21.48], [3.32, 5.16, 21.48], [0.89, 3.05, 23.0], [4.08, 9.17, 23.0], [2.49, 12.22, 22.97], [2.49, 6.11, 22.97], [0.87, 0.97, 22.9], [4.11, 11.25, 22.91], [4.11, 7.09, 22.91], [0.87, 5.13, 22.9], [3.44, 3.05, 24.41], [1.52, 9.16, 24.42], [0.0, 12.22, 24.21], [4.97, 6.1, 24.21], [3.44, 0.96, 24.3], [1.53, 11.27, 24.3], [1.53, 7.06, 24.3], [3.44, 5.15, 24.3], [1.84, 9.16, 35.93], [4.29, 10.68, 36.18], [3.85, 9.16, 33.71], [1.33, 10.69, 33.69], [0.82, 9.16, 31.4], [3.31, 10.69, 31.4], [2.84, 9.16, 29.07], [0.4, 10.68, 29.08], [4.89, 9.16, 26.82], [2.51, 10.73, 26.68], [1.84, 12.21, 35.93], [4.29, 1.52, 36.18], [3.85, 12.22, 33.71], [1.33, 1.52, 33.69], [0.82, 12.22, 31.4], [3.31, 1.52, 31.4], [2.84, 12.22, 29.08], [0.37, 1.53, 29.11], [4.88, 0.01, 26.85], [2.34, 1.5, 26.66], [1.84, 3.05, 35.93], [4.29, 4.57, 36.18], [3.85, 3.05, 33.71], [1.33, 4.58, 33.69], [0.82, 3.05, 31.4], [3.31, 4.58, 31.4], [2.85, 3.05, 29.06], [0.37, 4.57, 29.11], [4.88, 3.05, 26.85], [2.34, 4.6, 26.66], [1.84, 6.1, 35.93], [4.29, 7.63, 36.18], [3.85, 6.11, 33.71], [1.33, 7.63, 33.69], [0.82, 6.1, 31.4], [3.31, 7.63, 31.4], [2.84, 6.1, 29.08], [0.4, 7.64, 29.08], [4.88, 6.08, 26.85], [2.51, 7.6, 26.68]], "largest_force_eV_per_A": 0.055}, "run_times": ["structure search with the learned potential PET-MAD and D3 (144 atoms): 539 s on 16 vCPUs (AMD EPYC).", "r²SCAN+rVV10 potentials and edges of a bulk crystal in our DFT code (8 atoms): 3 s on 16 vCPUs (AMD EPYC).", "HSE06 band edges of a bulk crystal in our DFT code (8 atoms): 8 s on 16 vCPUs (AMD EPYC).", "r²SCAN+rVV10 relaxation of a slab in our DFT code, 3 runs (40 to 144 atoms): 77 to 399 s each on 16 vCPUs (AMD EPYC, Intel Xeon).", "r²SCAN+rVV10 single point of a slab in our DFT code (144 atoms): 224 s on 60 vCPUs (AMD EPYC).", "r²SCAN+rVV10 single point of a slab in our DFT code, 2 runs (40 to 104 atoms): 76 to 185 s each on 16 vCPUs (AMD EPYC, Intel Xeon)."]}